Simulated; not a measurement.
{"property": "nucleation of a metal on a surface: a small cluster, flat against heaped", "metal": "Cu", "atoms": 2, "substrate": "W(110), with half a layer of O in threefold hollows (2×1)", "series": ["Cu clusters on W(110), with half a layer of O in threefold hollows (2×1), by the number of atoms", "Clusters of 2 atoms on W(110), with half a layer of O in threefold hollows (2×1), by the metal", "Clusters of 2 Cu atoms, by the substrate"], "slab": "The slab was cut from the bulk crystal, with 4 atomic layers. The lowest 2 are held at the bulk's places. Its cell has 72 atoms.", "method": "Plane-wave PAW DFT, with a dipole correction, a 3×3 k-mesh and 0.15 eV of Gaussian smearing, from which the energies are extrapolated to none. r²SCAN+rVV10 (cutoff 570 eV) chose the structures. RPBE (510 eV) and PBEsol (510 eV) relaxed those again wherever they give a value, with no wider search. All are on r²SCAN+rVV10's lattice. In the DFT code each final energy had a search for lower electronic states with collinear spins, which doesn't try every magnetic order. There is no spin–orbit, zero-point or thermal term, and no vibrations were calculated. The free atom is in each method's lowest state, which needn't be the real atom's.", "search": "The learned potentials PET-MAD-S v1.6.0 and PET-OMat-S v1.0.0 (with D3) and a third one relaxed 350 random, grown and altered starts, and any that split or came within 4.3 Å of its periodic image was dropped. r²SCAN+rVV10 at 450 eV on a 2×2 k-mesh shifted off Γ began to relax 8 of their low structures, and went on with 4, of which 1 had the full settings. A potential also chose some of the relaxations' steps, but every structure here ends on DFT's own forces (at most 0.06 eV/Å, or 0.08 in the other relaxed methods).", "definitions": "A cluster is heaped if an atom sits on top of others, or stands over 1.2 Å above one and clearly further from the slab, so an upright one counts. Any other is called flat, and can be tilted, puckered or even three-dimensional. Either may be a saddle. One under which a bond of the slab has parted counts apart, as reacted. Reactions, alloying and defects weren't searched for. But for their difference, the energies are of the lower of flat and heaped, and a positive binding is a gain.", "known_errors": "This method missed our own marks against measurements. In r²SCAN+rVV10, dimers' binding on metals had a median error of 47% (0.09 eV; always guessing the measured median gives 34%), too strong in 6 of 14, with the right sign in 10 of 11 changes over 0.1 eV. Lone atoms' binding, nearly all on metals, had a median error of 26% (0.53 eV; always guessing the measured median gives 15%), too strong in 21 of 26, with the right sign in 48 of 62 changes over 0.1 eV. Whether the flat cluster of six is the lower gave the observed wetting in 50 of 59 pairs, and wrongly said 'wets' in 9 and 'does not wet' in 0, while guessing that metals alone are wetted gets 50. No nitride, silica or passivated face was among these. A search of twice the effort from another seed, on 25 random pairs of this sort, ended over 0.1 eV lower for 8 of 129 structures and as much higher for 1 (by at most 1.2 eV, or 11% of that one's binding against free atoms). It found 6 forms that the first hadn't, and missed 3. With a denser mesh (and a metal one layer thicker) or a wider sheet, the binding per atom of 12 clusters of four against free atoms moved by at most 0.09 eV (2%). Heaped less flat moved by at most 0.11 eV (10% of its mean size), but for one case whose new search missed the lowest heap, by 2.0 eV.", "energies_eV": {"binding per atom, against lone adatoms": {"r²SCAN+rVV10": 0.18, "RPBE": 0.13, "PBEsol": 0.17}, "binding of the last atom, against a lone adatom": {"r²SCAN+rVV10": 0.37, "RPBE": 0.25, "PBEsol": 0.35}, "energy per atom over the bulk metal": {"r²SCAN+rVV10": 0.77, "RPBE": 0.59, "PBEsol": 0.72}, "binding per atom, against free atoms": {"r²SCAN+rVV10": 3.37, "RPBE": 2.45, "PBEsol": 3.36}}, "agreement_on_the_sign": {"binding per atom, against lone adatoms": "all 3 methods agree"}, "forms_not_found": {"heaped": "Of the heaped structures that r²SCAN+rVV10 followed, 2 became flat."}, "structures_in_r²SCAN+rVV10": {"surface_cell_ang": [[10.95, 0.0], [-3.65, 10.32]], "flat": {"shape": "a line", "raised_atoms": 0, "distances_between_neighbours_ang": [2.49], "each_atom's_nearest_in_the_slab_ang": ["W 2.48, W 2.61, O 2.66, W 2.77", "W 2.59, W 2.60, W 2.61, O 2.80"], "heights_over_the_clean_slab's_highest_atom_but_H_ang": [0.8, 0.82], "largest_move_of_a_slab_atom_but_H_ang": 0.14, "bader_charge_e": -0.09, "atoms'_Hirshfeld_moments_muB": [0.0, 0.0], "moment_of_the_cell_muB": 0.0, "work_function_eV": 4.66, "binding_within_the_cluster_lifted_off_and_frozen_eV": 1.95, "binding_of_that_frozen_cluster_to_the_slab_eV": 4.79, "distance_to_its_periodic_image_ang": 8.5, "atoms_from_its_middle_ang": ["Cu 0.36 -1.19 -0.01", "Cu -0.36 1.19 0.01"], "nearest_slab_atoms_ang": ["W 1.05 0.21 -1.94", "W -1.62 0.02 -1.93", "W 0.14 2.78 -2.00", "W -0.71 -2.57 -1.95", "O -2.14 -1.67 -0.78", "W 1.93 -2.42 -1.93", "O -3.04 0.97 -0.78", "O 2.59 1.03 -0.77", "O 3.42 -1.59 -0.78", "W -2.48 2.62 -1.92", "O 1.60 3.60 -0.79"]}}, "lone_adatom": {"binding_against_the_free_atom_eV": {"r²SCAN+rVV10": 3.19, "RPBE": 2.33, "PBEsol": 3.18}, "in_r²SCAN+rVV10": {"each_atom's_nearest_in_the_slab_ang": ["W 2.54, W 2.58, W 2.63, O 2.75"], "heights_over_the_clean_slab's_highest_atom_but_H_ang": [0.77], "largest_move_of_a_slab_atom_but_H_ang": 0.07, "bader_charge_e": -0.02, "atoms'_Hirshfeld_moments_muB": [0.0], "moment_of_the_cell_muB": 0.0, "work_function_eV": 4.77}}, "free_atom's_unpaired_electrons": {"r²SCAN+rVV10": 1.0, "RPBE": 1.0, "PBEsol": 1.0}, "bulk_metal_cohesive_energy_eV": {"r²SCAN+rVV10": 4.14, "RPBE": 3.04, "PBEsol": 4.08}, "clean_slab_in_r²SCAN+rVV10": {"work_function_eV": 5.13}, "run_times": ["relaxations with a learned potential, and not DFT, 4 runs (73 to 74 atoms): 1 to 10 s each on one shared H100.", "search for a cluster's structures on the learned potential PET-MAD-S v1.6.0, 2 runs (73 to 74 atoms): 167 to 265 s each on 8 vCPUs (AMD EPYC).", "search for a cluster's structures on the learned potential PET-OMat-S v1.0.0, 2 runs (73 to 74 atoms): 95 to 300 s each on 8 vCPUs (AMD EPYC).", "r²SCAN+rVV10 points of a first look at a cluster, in the DFT code, 3 runs (73 to 74 atoms): 64 to 77 s each on 8 vCPUs (AMD EPYC).", "r²SCAN+rVV10 points of a first look at a cluster (first steps chosen on PET-MAD-S v1.6.0, corrected to them), in the DFT code, 4 runs (73 to 74 atoms): 82 to 123 s each on 8 vCPUs (AMD EPYC, Intel Xeon).", "r²SCAN+rVV10 points of a first look at a cluster (first steps chosen on PET-OMat-S v1.0.0, corrected to them), in the DFT code, 4 runs (73 to 74 atoms): 80 to 105 s each on 8 vCPUs (AMD EPYC).", "r²SCAN+rVV10 points that relax a cluster (first steps chosen on PET-OMat-S v1.0.0, corrected to them), in the DFT code, 3 runs (74 atoms): 124 to 463 s each on 8 vCPUs (AMD EPYC, Intel Xeon).", "r²SCAN+rVV10 points that relax a cluster, with the search for lower states, in the DFT code (74 atoms): 873 s on 16 vCPUs (AMD EPYC).", "RPBE points that relax a cluster, with the search for lower states, in the DFT code (74 atoms): 602 s on 16 vCPUs (AMD EPYC).", "PBEsol points that relax a cluster, with the search for lower states, in the DFT code (74 atoms): 507 s on 16 vCPUs (Intel Xeon).", "r²SCAN+rVV10 single points of a cluster lifted off its slab, with the search for lower states, in the DFT code (2 atoms): 67 s on 8 vCPUs (Intel Xeon).", "r²SCAN+rVV10 relaxation of a clean slab (72 atoms): 1,632 s on 16 vCPUs (Intel Xeon).", "test of whether clusters break a slab's bonds, on the learned potential PET-MAD-S v1.6.0 (76 atoms): 178 s on 4 vCPUs (AMD EPYC).", "test of whether clusters break a slab's bonds, on the learned potential PET-OMat-S v1.0.0 (76 atoms): 157 s on 4 vCPUs (AMD EPYC).", "drawing of a cluster's random starts, 14 runs (73 to 78 atoms): 1 to 6 s each on 4 vCPUs (AMD EPYC, Intel Xeon).", "r²SCAN+rVV10 points that relax a cluster, with the search for lower states (first steps chosen on PET-MAD-S v1.6.0, corrected to them), in the DFT code (73 atoms): 718 s on 16 vCPUs (AMD EPYC).", "RPBE relaxation of a clean slab, 2 runs (72 atoms): 111 to 597 s each on 16 vCPUs (Intel Xeon).", "RPBE points that relax a cluster, with the search for lower states (first steps chosen on PET-MAD-S v1.6.0, corrected to them), in the DFT code (73 atoms): 455 s on 16 vCPUs (Intel Xeon).", "PBEsol relaxation of a clean slab, 2 runs (72 atoms): 80 to 734 s each on 16 vCPUs (AMD EPYC, Intel Xeon).", "PBEsol points that relax a cluster, with the search for lower states (first steps chosen on PET-MAD-S v1.6.0, corrected to them), in the DFT code (73 atoms): 459 s on 16 vCPUs (Intel Xeon).", "r²SCAN+rVV10 single point of a clean slab, with the search for lower states, in the DFT code (72 atoms): 975 s on 16 vCPUs (AMD EPYC).", "r²SCAN+rVV10 states of a free atom in the DFT code (1 atoms): 40 s on 8 vCPUs (AMD EPYC).", "r²SCAN+rVV10 relaxation of a bulk metal in the DFT code (1 atoms): 10 s on 8 vCPUs (AMD EPYC).", "RPBE single point of a clean slab, with the search for lower states, in the DFT code (72 atoms): 310 s on 16 vCPUs (AMD EPYC).", "RPBE states of a free atom in the DFT code (1 atoms): 12 s on 8 vCPUs (AMD EPYC).", "RPBE relaxation of a bulk metal in the DFT code (1 atoms): 8 s on 8 vCPUs (AMD EPYC).", "PBEsol single point of a clean slab, with the search for lower states, in the DFT code (72 atoms): 642 s on 16 vCPUs (AMD EPYC).", "PBEsol states of a free atom in the DFT code (1 atoms): 11 s on 8 vCPUs (AMD EPYC).", "PBEsol relaxation of a bulk metal in the DFT code (1 atoms): 8 s on 8 vCPUs (AMD EPYC)."]}